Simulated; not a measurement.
{"series": "Wet etching by H₂O₂ with HF, as an oxidant, with 3 further water molecules: Ge–SiH₃, with H or OH on the centre", "what_changes": "the number of OH groups on the centre", "about": "These values are gathered from the members' own records, and the series may have further members that aren't given here. A pair of members is compared in the methods that have both. The methods disagree on it if two put it in opposite orders, each by more than any stated margin, and it's otherwise too close to tell if one is within that margin. Signs are counted likewise. A percentage is null where the mean size is within the margin. Agreement between methods doesn't show that they're right.", "quantities": [{"quantity": "the free-energy barrier at 25 °C, in kJ/mol, as the largest rise from the separate reactants, their complex or an intermediate", "methods_and_checks": ["Each cluster is a free molecule, whose name gives the bond that breaks after a dash, or as atoms 1 and 2 of its SMILES, and one step's rate isn't a film's etch rate. The functionals' values are def2-TZVPD single points by PySCF 2.15.1, in SMD water unless another continuum is named, on B3LYP-D4's structures, which a learned potential proposed, and with B3LYP-D4's vibrations. Any CCSD(T) is Psi4 1.11's DLPNO, with MP2's correction to the basis limit and ωB97M-V's solvation. The separate reactants are the cluster alone, and the etchant with its waters, each at 1 mol/L but for water, which is pure. Every method's barrier is along the path whose top is the lowest found by ωB97M-V, though it may start from a minimum beside that path, and every method's highest free energy is on that same path, which needn't be the lowest by the other methods. These calculations missed their check against measurements. ωB97M-V's barriers are 13 kJ/mol (17%) off on average for molecules in water, and order 49 of 53 clearly different pairs rightly, but its differences are about as far off as the measured ones are large. Against films' etch rates it's 27 kJ/mol (30%) off for Si, Ge and their compounds, and 44 (54%) too low for metals' oxides. It orders only 24 of 35 clear pairs of films rightly, and wrongly makes nitride faster than silica in dilute HF, and Ge slower than Si in H₂O₂.", "In our oxidations by peroxides, ωB97M-V is on average 14 kJ/mol (about 12% of the barrier) above CCSD(T) at 100 highest saddles whose O–O is over 1.7 Å, by up to 49, but on average level with it at 292 shorter ones. So a barrier with a long O–O is probably too high, and its choice between two mechanisms with unlike O–O lengths is unreliable.", "The products' complex is the lowest oxidised form that was found, which may lie further steps beyond the last saddle.", "The etchant's parts start together, and the cost of bringing them together from a dilute bath is left out."], "members": [{"member": "GeH₃–SiH₃", "note": "Oxidation in several steps. Its zero leaves out the coming together of HF and H₂O₂ from a dilute bath, whose free energy is +10 kJ/mol by ωB97M-V at 1 mol/L, from three waters round each.", "ωB97M-V": 128.4, "PBE0-D3(BJ)": 113.6, "LC-ωPBE-D3(BJ)": 145.0, "ωB97M-V in C-PCM": 138.4}, {"member": "GeH₂(OH)–SiH₃", "note": "Oxidation in several steps. Its zero leaves out the coming together of HF and H₂O₂ from a dilute bath, whose free energy is +10 kJ/mol by ωB97M-V at 1 mol/L, from three waters round each.", "ωB97M-V": 78.7, "PBE0-D3(BJ)": 79.7, "r²SCAN-D4": 71.4, "LC-ωPBE-D3(BJ)": 119.1, "ωB97M-V in C-PCM": 85.8}, {"member": "GeH(OH)₂–SiH₃", "note": "Oxidation in several steps. Its zero leaves out the coming together of HF and H₂O₂ from a dilute bath, whose free energy is +10 kJ/mol by ωB97M-V at 1 mol/L, from three waters round each. Its record lists a doubt.", "ωB97M-V": 79.3, "PBE0-D3(BJ)": 67.6, "r²SCAN-D4": 45.0, "LC-ωPBE-D3(BJ)": 114.1, "ωB97M-V in C-PCM": 72.3}, {"member": "Ge(OH)₃–SiH₃", "note": "Oxidation in several steps. Its zero leaves out the coming together of HF and H₂O₂ from a dilute bath, whose free energy is +10 kJ/mol by ωB97M-V at 1 mol/L, from three waters round each.", "ωB97M-V": 84.6, "PBE0-D3(BJ)": 68.4, "r²SCAN-D4": 35.6, "LC-ωPBE-D3(BJ)": 101.3, "ωB97M-V in C-PCM": 89.0}]}, {"quantity": "the path's highest free energy above the separate reactants at 25 °C, in kJ/mol", "methods_and_checks": ["Each cluster is a free molecule, whose name gives the bond that breaks after a dash, or as atoms 1 and 2 of its SMILES, and one step's rate isn't a film's etch rate. The functionals' values are def2-TZVPD single points by PySCF 2.15.1, in SMD water unless another continuum is named, on B3LYP-D4's structures, which a learned potential proposed, and with B3LYP-D4's vibrations. Any CCSD(T) is Psi4 1.11's DLPNO, with MP2's correction to the basis limit and ωB97M-V's solvation. The separate reactants are the cluster alone, and the etchant with its waters, each at 1 mol/L but for water, which is pure. Every method's barrier is along the path whose top is the lowest found by ωB97M-V, though it may start from a minimum beside that path, and every method's highest free energy is on that same path, which needn't be the lowest by the other methods. These calculations missed their check against measurements. ωB97M-V's barriers are 13 kJ/mol (17%) off on average for molecules in water, and order 49 of 53 clearly different pairs rightly, but its differences are about as far off as the measured ones are large. Against films' etch rates it's 27 kJ/mol (30%) off for Si, Ge and their compounds, and 44 (54%) too low for metals' oxides. It orders only 24 of 35 clear pairs of films rightly, and wrongly makes nitride faster than silica in dilute HF, and Ge slower than Si in H₂O₂.", "In our oxidations by peroxides, ωB97M-V is on average 14 kJ/mol (about 12% of the barrier) above CCSD(T) at 100 highest saddles whose O–O is over 1.7 Å, by up to 49, but on average level with it at 292 shorter ones. So a barrier with a long O–O is probably too high, and its choice between two mechanisms with unlike O–O lengths is unreliable.", "The products' complex is the lowest oxidised form that was found, which may lie further steps beyond the last saddle.", "The etchant's parts start together, and the cost of bringing them together from a dilute bath is left out."], "members": [{"member": "GeH₃–SiH₃", "ωB97M-V": 128.4, "PBE0-D3(BJ)": 113.6, "LC-ωPBE-D3(BJ)": 145.0, "ωB97M-V in C-PCM": 138.4}, {"member": "GeH₂(OH)–SiH₃", "ωB97M-V": 78.7, "PBE0-D3(BJ)": 79.7, "r²SCAN-D4": 71.4, "LC-ωPBE-D3(BJ)": 119.1, "ωB97M-V in C-PCM": 85.8}, {"member": "GeH(OH)₂–SiH₃", "ωB97M-V": 73.3, "PBE0-D3(BJ)": 67.6, "r²SCAN-D4": 45.0, "LC-ωPBE-D3(BJ)": 114.1, "ωB97M-V in C-PCM": 60.7}, {"member": "Ge(OH)₃–SiH₃", "ωB97M-V": 48.9, "PBE0-D3(BJ)": 56.1, "r²SCAN-D4": 35.6, "LC-ωPBE-D3(BJ)": 101.0, "ωB97M-V in C-PCM": 56.5}]}]}